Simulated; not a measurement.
{"title": "P dissolved in CoSi₂, between its sites and at its vacancies", "series": ["Light impurities in CoSi₂, at Co vacancies", "Light impurities in CoSi₂, at Si vacancies", "Light impurities in CoSi₂, between the sites", "P in silicides, at vacancies", "P in silicides, between the sites"], "method": "Plane-wave PAW DFT in VASP 6.6.1, in a neutral periodic cell of the ideal crystal, of fixed size, with no spin–orbit coupling. The supercells have no spin, though PBEsol tested the guest's main structures for a moment. The learned potentials PET-OMat-S 1.0 and PET-MAD-S 1.6 proposed structures and shaped the optimiser's steps, and give none of the values. r²SCAN relaxed them with quicker settings: a coarse 2×2×2 k-mesh, a smearing of 0.2 eV, a cutoff of 400 eV, and softer PAW datasets, some with fewer semicore shells. Those also gave the guest's force constants, by central differences with the host held still. Its final energies are single points at 500 eV, with the recommended or harder datasets, on a 4×4×4 mesh in the coarse mesh's density (Harris's energy), extrapolated from a smearing of 0.1 eV to none. For those each structure was given any symmetry that it had within 0.1 Å, and stretched to those datasets' lattice, which was relaxed at 800 eV. r²SCAN+rVV10, PBEsol and RPBE gave single points at those structures on the coarse mesh, stretched to each one's own lattice (for r²SCAN+rVV10 only to first order, by the pressure), and take r²SCAN's correction for the mesh and its force constants. Each relaxed its own gases and elements.", "search": "Each potential relaxed the guest from starts all over the crystal and within 2.8 Å of each vacancy, and shook the lowest forms. Forms with a neighbour of another element in the vacancy, and the guest at that neighbour's site, were also sought. r²SCAN screened the unlike low ones by single points, and relaxed the likeliest. A lower form can be missed, and the guest meets no other defect or guest. Twenty random cases were searched again, harder and from another seed but with the same potentials. They gave no lower interstitial, and one trap that was 0.04 eV lower. ", "definitions": "A solution energy is that of putting one guest atom in the crystal, in the lowest form found, and is positive where that costs energy. It's static unless it has the zero-point energies, of the guest and the gas alone. At a vacancy the guest may take the empty site or lie beside it, and the removed atom joins its own pure element (hexagonal close-packed Co; diamond-cubic Si), so those energies are lower in a crystal that is poor in that element, and the sites are not for one equilibrium. A binding energy is that gained when an interstitial guest meets a vacancy that is already there. A solubility is the guests per host atom in equilibrium with 1 bar of each named gas, for an ideal gas and guests that don't meet. Above about −2 it only says how far the guest's activity must fall for the solution to be dilute, and any compound that the guest forms with the host would cap it. Values at a temperature count the guest's own harmonic vibrations and its equivalent places, but not the host's vibrations, expansion, melting or changes of phase, which can be worth a decade or two. A relaxation volume is the defect's swelling of the crystal at a fixed shape: the rise in the cell's pressure times its volume, over the bulk modulus for an even scaling of the perfect crystal. A free crystal's can differ much where the crystal is anisotropic or its atoms shift under pressure, and a small one even in sign. The strain energy is roughly what the even swelling would release, and hasn't been taken off.", "known_errors": "We found no sound measurement for this sort of guest and host, so these values are unchecked. In tests, a still finer mesh moved solution and binding energies by up to 0.07 eV (6%) in eight cases, harder datasets at 600 eV by up to 0.04 eV (1%) in six, and a self-consistent density moved five solution energies by up to 0.03 eV (1%). Seventeen metals' vacancies were within 3% of a second program's. The fine mesh's own correction can be 0.6 eV (20 to 60%), so the other methods, which borrow it, aren't wholly independent. The cell's size wasn't tested. Relaxation volumes come from the coarse mesh, and were up to 12% off for five interstitials, and probably about 20% for copper's vacancy, though one doubtful test gave 50%.", "host": {"name": "CoSi₂", "structure": "fluorite", "space_group": "Fm-3m (225)", "r²SCAN lattice constants, Å": [5.314, 5.314, 5.314], "r²SCAN bulk modulus, under a uniform stretch with no relaxation, GPa": 198, "supercell": "192 sites, about 15 Å or more from their images", "formation energy, eV per atom": {"r²SCAN": -0.42, "r²SCAN+rVV10": -0.43, "PBEsol": -0.58, "RPBE": -0.42}, "r²SCAN mean Bader charges, e": {"Co": -1.23, "Si": 0.62}}, "forms": {"as an interstitial": {"solution energy, eV": {"from P₂ gas": {"static": {"r²SCAN": 0.22, "r²SCAN+rVV10": 0.01, "PBEsol": -0.2, "RPBE": 0.41}, "with zero-point energies": {"r²SCAN": 0.25, "r²SCAN+rVV10": 0.04, "PBEsol": -0.16, "RPBE": 0.44}}, "from PH₃, leaving H₂": {"static": {"r²SCAN": 1.19, "r²SCAN+rVV10": 0.98, "PBEsol": 0.87, "RPBE": 1.21}, "with zero-point energies": {"r²SCAN": 1.01, "r²SCAN+rVV10": 0.8, "PBEsol": 0.7, "RPBE": 1.04}}}, "agreement": "r²SCAN, r²SCAN+rVV10, PBEsol and RPBE put the static solution energy from P₂ gas from -0.20 to 0.41 eV, a spread of 277% of r²SCAN's value, and differ on its sign.", "log₁₀ of the solubility in this form": {"under P₂": {"100 °C": {"r²SCAN": -7.7, "r²SCAN+rVV10": -4.9, "PBEsol": -2.1, "RPBE": -10.3}, "400 °C": {"r²SCAN": -6.2, "r²SCAN+rVV10": -4.6, "PBEsol": -3.1, "RPBE": -7.7}, "800 °C": {"r²SCAN": -5.5, "r²SCAN+rVV10": -4.5, "PBEsol": -3.5, "RPBE": -6.4}}, "under PH₃ and H₂": {"100 °C": {"r²SCAN": -14.0, "r²SCAN+rVV10": -11.2, "PBEsol": -9.8, "RPBE": -14.5}, "400 °C": {"r²SCAN": -7.3, "r²SCAN+rVV10": -5.7, "PBEsol": -5.0, "RPBE": -7.6}, "800 °C": {"r²SCAN": -4.0, "r²SCAN+rVV10": -3.0, "PBEsol": -2.6, "RPBE": -4.2}}}, "r²SCAN's lowest form": {"form": "The guest is on a site of Co, 0.19 Å from its centre. An atom of Co (2.1 Å from the guest) lies off the sites, or shares one.", "guest's nearest atoms' distances, Å": {"Co": [2.12], "Si": [2.37, 2.37, 2.37, 2.37, 2.72, 2.72, 2.72, 2.72]}, "guest's Bader charge, e": -1.37, "guest's Bader volume, Å³": 18.1, "quanta of the guest's vibrations, meV": [34, 34, 52], "relaxation volume, Å³": 13.7, "strain energy of the fixed cell, eV": 0.05, "atoms around the guest (x y z from it, Å)": "Co 0.00 0.00 2.12; Si 1.42 -1.42 -1.25; Si -1.42 1.42 -1.25; Si 1.42 1.42 -1.25; Si -1.42 -1.42 -1.25; Si 1.54 1.54 1.63; Si -1.54 -1.54 1.63; Si 1.54 -1.54 1.63; Si -1.54 1.54 1.63"}}, "at the Co vacancy": {"lone vacancy's formation energy, eV": {"r²SCAN": 2.1, "r²SCAN+rVV10": 2.1, "PBEsol": 2.3, "RPBE": 2.07}, "solution energy, with the making of the vacancy, eV": {"from P₂ gas": {"static": {"r²SCAN": 0.48, "r²SCAN+rVV10": 0.28, "PBEsol": 0.44, "RPBE": 0.9}, "with zero-point energies": {"r²SCAN": 0.51, "r²SCAN+rVV10": 0.31, "PBEsol": 0.46, "RPBE": 0.93}}, "from PH₃, leaving H₂": {"static": {"r²SCAN": 1.45, "r²SCAN+rVV10": 1.26, "PBEsol": 1.51, "RPBE": 1.71}, "with zero-point energies": {"r²SCAN": 1.26, "r²SCAN+rVV10": 1.07, "PBEsol": 1.32, "RPBE": 1.53}}}, "binding energy, eV": {"static": {"r²SCAN": 1.83, "r²SCAN+rVV10": 1.83, "PBEsol": 1.66, "RPBE": 1.57}, "with zero-point energies": {"r²SCAN": 1.84, "r²SCAN+rVV10": 1.84, "PBEsol": 1.67, "RPBE": 1.58}}, "agreement": "r²SCAN, r²SCAN+rVV10, PBEsol and RPBE put the static binding energy from 1.57 to 1.83 eV, a spread of 14% of r²SCAN's value.", "log₁₀ of the vacancies per host atom that would trap half of the guests": {"100 °C": {"r²SCAN": -24.7, "r²SCAN+rVV10": -24.6, "PBEsol": -22.4, "RPBE": -21.1}, "400 °C": {"r²SCAN": -13.6, "r²SCAN+rVV10": -13.6, "PBEsol": -12.3, "RPBE": -11.7}, "800 °C": {"r²SCAN": -8.5, "r²SCAN+rVV10": -8.5, "PBEsol": -7.7, "RPBE": -7.3}}, "in r²SCAN": {"form": "The guest is on a site of Co, 0.0 Å from its centre.", "guest's nearest atoms' distances, Å": {"Si": [2.46, 2.46, 2.46, 2.46, 2.46, 2.46, 2.46, 2.46]}, "guest's Bader charge, e": -1.66, "guest's Bader volume, Å³": 19.2, "quanta of the guest's vibrations, meV": [34, 34, 34], "relaxation volume, Å³": 6.2, "strain energy of the fixed cell, eV": 0.01, "atoms around the guest (x y z from it, Å)": "Si 1.42 1.42 1.42; Si 1.42 -1.42 -1.42; Si -1.42 1.42 -1.42; Si 1.42 1.42 -1.42; Si -1.42 -1.42 1.42; Si 1.42 -1.42 1.42; Si -1.42 1.42 1.42; Si -1.42 -1.42 -1.42"}}, "at the Si vacancy": {"lone vacancy's formation energy, eV": {"r²SCAN": 2.34, "r²SCAN+rVV10": 2.45, "PBEsol": 2.59, "RPBE": 2.0}, "solution energy, with the making of the vacancy, eV": {"from P₂ gas": {"static": {"r²SCAN": -0.95, "r²SCAN+rVV10": -1.13, "PBEsol": -1.11, "RPBE": -0.55}, "with zero-point energies": {"r²SCAN": -0.92, "r²SCAN+rVV10": -1.09, "PBEsol": -1.07, "RPBE": -0.52}}, "from PH₃, leaving H₂": {"static": {"r²SCAN": 0.02, "r²SCAN+rVV10": -0.15, "PBEsol": -0.04, "RPBE": 0.25}, "with zero-point energies": {"r²SCAN": -0.16, "r²SCAN+rVV10": -0.33, "PBEsol": -0.21, "RPBE": 0.08}}}, "binding energy, eV": {"static": {"r²SCAN": 3.51, "r²SCAN+rVV10": 3.58, "PBEsol": 3.5, "RPBE": 2.96}, "with zero-point energies": {"r²SCAN": 3.51, "r²SCAN+rVV10": 3.58, "PBEsol": 3.5, "RPBE": 2.96}}, "agreement": "r²SCAN, r²SCAN+rVV10, PBEsol and RPBE put the static binding energy from 2.96 to 3.58 eV, a spread of 18% of r²SCAN's value.", "log₁₀ of the vacancies per host atom that would trap half of the guests": {"100 °C": {"r²SCAN": -47.1, "r²SCAN+rVV10": -48.1, "PBEsol": -47.0, "RPBE": -39.7}, "400 °C": {"r²SCAN": -26.0, "r²SCAN+rVV10": -26.5, "PBEsol": -25.9, "RPBE": -21.9}, "800 °C": {"r²SCAN": -16.2, "r²SCAN+rVV10": -16.5, "PBEsol": -16.1, "RPBE": -13.6}}, "in r²SCAN": {"form": "The guest is on a site of Si, 0.0 Å from its centre.", "guest's nearest atoms' distances, Å": {"Co": [2.24, 2.24, 2.24, 2.24], "Si": [2.69, 2.69, 2.69, 2.69, 2.69, 2.69]}, "guest's Bader charge, e": -0.33, "guest's Bader volume, Å³": 14.7, "quanta of the guest's vibrations, meV": [39, 39, 39], "relaxation volume, Å³": -1.3, "strain energy of the fixed cell, eV": 0.0, "atoms around the guest (x y z from it, Å)": "Co -1.29 -1.29 -1.29; Co -1.29 1.29 1.29; Co 1.29 -1.29 1.29; Co 1.29 1.29 -1.29; Si 2.69 0.00 0.00; Si 0.00 2.69 0.00; Si 0.00 0.00 -2.69; Si 0.00 0.00 2.69; Si 0.00 -2.69 0.00; Si -2.69 0.00 0.00"}}}, "run_times": ["a perfect crystal, relaxed in r²SCAN in VASP, 4 runs (2 to 3 atoms): 62 to 189 s each on 32 vCPUs (AMD EPYC, Intel Xeon).", "a perfect crystal, relaxed in PBEsol in VASP, 3 runs (2 to 3 atoms): 34 to 140 s each on 32 vCPUs (AMD EPYC).", "a perfect crystal, relaxed in RPBE in VASP, 3 runs (2 to 3 atoms): 33 to 172 s each on 32 vCPUs (AMD EPYC, Intel Xeon).", "a perfect crystal, relaxed in r²SCAN+rVV10 in VASP, 3 runs (2 to 3 atoms): 77 to 237 s each on 32 vCPUs (AMD EPYC, Intel Xeon).", "a reference gas, relaxed in r²SCAN in VASP, with its vibrations, 3 runs (2 to 4 atoms): 186 to 377 s each on 16 vCPUs (AMD EPYC).", "a reference gas, relaxed in PBEsol in VASP, with its vibrations, 3 runs (2 to 4 atoms): 65 to 195 s each on 16 vCPUs (AMD EPYC, Intel Xeon).", "a reference gas, relaxed in RPBE in VASP, with its vibrations, 3 runs (2 to 4 atoms): 90 to 153 s each on 16 vCPUs (AMD EPYC).", "a reference gas, relaxed in r²SCAN+rVV10 in VASP, with its vibrations, 3 runs (2 to 4 atoms): 446 to 859 s each on 16 vCPUs (AMD EPYC).", "single points in r²SCAN and r²SCAN+rVV10 in VASP, with Bader charges by critic2, and r²SCAN's levels on the fine mesh, 7 runs (191 to 193 atoms): 5,334 to 10,676 s each on 32 vCPUs (AMD EPYC, Intel Xeon).", "a PBEsol single point in VASP, on the coarse mesh, 7 runs (191 to 193 atoms): 1,694 to 3,637 s each on 16 vCPUs (AMD EPYC).", "a RPBE single point in VASP, on the coarse mesh, 7 runs (191 to 193 atoms): 2,074 to 3,711 s each on 16 vCPUs (AMD EPYC, Intel Xeon).", "a search for forms and paths with the learned potential PET-OMat-S 1.0, which only proposes structures (193 atoms): 3,756 s on 8 vCPUs (AMD EPYC).", "a search with a learned potential, with no result as it ran out of memory, 3 runs: 51 to 75 s each on 8 vCPUs (AMD EPYC, Intel Xeon).", "a search for forms and paths with the learned potential PET-MAD-S 1.6, which only proposes structures (193 atoms): 4,032 s on 32 vCPUs (AMD EPYC).", "the choice of the next runs, with any further paths from the learned potential PET-OMat-S 1.0, 6 runs: 5 to 11 s each on 4 vCPUs (AMD EPYC).", "a r²SCAN single point in VASP, to screen a proposed structure, 55 runs (191 to 193 atoms): 1,657 to 6,161 s each on 16 vCPUs (AMD EPYC, Intel Xeon).", "a r²SCAN relaxation in VASP, with the guest's force constants, 3 runs (192 to 193 atoms): 5,024 to 7,376 s each on 32 vCPUs (AMD EPYC, Intel Xeon).", "a r²SCAN search for a saddle in VASP, with the guest's force constants and a descent to its ends (193 atoms): 28,247 s on 32 vCPUs (AMD EPYC).", "PBEsol single points in VASP, with and without spin, 4 runs (192 to 193 atoms): 4,565 to 6,988 s each on 16 vCPUs (AMD EPYC, Intel Xeon).", "a search with a learned potential, with no result as it ran out of memory, 2 runs: 82 to 89 s each on 4 vCPUs (AMD EPYC).", "a search for single sites' forms with the learned potential PET-MAD-S 1.6, which only proposes structures, 2 runs (191 atoms): 384 to 643 s each on 16 vCPUs (Intel Xeon).", "a search for single sites' forms with the learned potential PET-OMat-S 1.0, which only proposes structures, 2 runs (191 atoms): 267 to 574 s each on 4 vCPUs (AMD EPYC).", "a r²SCAN relaxation in VASP, 2 runs (191 atoms): 3,401 to 6,177 s each on 32 vCPUs (AMD EPYC).", "a search for the guest's forms at a vacancy with the learned potential PET-OMat-S 1.0, which only proposes structures, 4 runs (192 atoms): 105 to 298 s each on 8 vCPUs (Intel Xeon).", "a search for the guest's forms at a vacancy with the learned potential PET-MAD-S 1.6, which only proposes structures, 2 runs (192 atoms): 363 to 677 s each on 32 vCPUs (AMD EPYC)."]}